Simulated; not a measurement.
{"formula": "CdInSbSe", "space_group": "R3m", "property": "a calculation that gave no result", "of": {"calculation": "an absorption spectrum with spin–orbit coupling", "settings": {"gap": "HSE06", "wavelength": 589, "thickness": 500}}, "method": {"name": "an absorption spectrum with spin–orbit coupling, for the crystal as relaxed in r²SCAN+rVV10", "program": "dft"}, "notes": ["The remaining notes are on the crystal's structure and ground state.", "The ground state's two gaps alone don't show whether spin–orbit coupling has inverted the bands.", "With spin–orbit coupling a gap in r²SCAN+rVV10 is usually too narrow, unless the bands are inverted, so it needn't be nearer the real one than the gap without."], "caution": "The crystal's structure or ground state is in some doubt; see the notes after the results.", "structure": {"cell": {"a": 4.493, "c": 21.742}, "sites": [["Cd", "3a", 0, 0, 0], ["In", "3a", 0, 0, 0.506], ["Sb", "3a", 0, 0, 0.1282], ["Se", "3a", 0, 0, 0.6278]], "relaxed_in": "r²SCAN+rVV10", "starting_structure": "a guess, made by putting other elements into a structure that a learned potential had relaxed, and scaling its cell"}, "ground_state": {"method": "r²SCAN+rVV10", "program": "dft", "energy_above_hull_meV_per_atom": 35, "magnetic_order": "none"}, "notes_on_the_results": {"notes": ["With spin–orbit coupling r²SCAN's bands have no gap, against 0.15 eV without it, and a metal's spectrum with the coupling hasn't been set up here.", "The remaining notes are on the crystal's structure and ground state.", "In r²SCAN+rVV10, a gap as narrow as this crystal's is often half the real one, or less."]}, "run_times": {"this_calculation": ["r²SCAN single point, 2 runs (4 atoms): 6 s (108 k-points) and 10 s (338 k-points) on 4 vCPUs (AMD EPYC).", "r²SCAN single point with band energies, 3 runs (4 atoms, 196 k-points): from 7 s (bands at 3 k-points) to 12 s (bands at 98 k-points) on 4 vCPUs (AMD EPYC), summing to 27 s.", "r²SCAN+SOC single point with band energies (4 atoms, 108 k-points, with a search for the band edges over many further k-points): 6 s on 16 vCPUs (AMD EPYC).", "Together these used 4.5 vCPU-minutes."]}}